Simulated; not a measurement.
{"material": "P2₁/c La₂Si₂O₇(011) on Pm-3m LaAlO₃(110)", "family": "junctions of semiconductors and insulators", "design": {"substrate": "LaAlO3 Pm-3m", "film": "La2Si2O7", "fit": 1}, "method": "One abrupt interface between two stoichiometric slabs in vacuum, at 0 K, with the film strained to the substrate. Indices are on the axes of each space group's standard setting. Each crystal was relaxed beforehand in r²SCAN+rVV10 in VASP. The learned potential PET-MAD ranked its faces and endings, and with D3 chose the arrangement, and but for magnetic metals and some other magnets set the film's thinning and inner displacements and each slab's far face, which DFT holds as they are. r²SCAN+rVV10 in our DFT code (PAW, 480 eV, dipole correction) relaxed up to 6 Å on each side of the interface, and the same atoms of each slab alone, for up to three pairs of endings. The values are those of the pair with the highest work of separation less the cost of its two cuts, which is the potential's less what the bare slabs gain in DFT. Band edges are those of the unstrained bulk crystals in HSE06, plus any spin–orbit shift from r²SCAN in VASP, lined up by the atoms' potentials in each slab's middle, and followed to the interface along any field there.", "check_against_measurements": {"summary": "The valence offsets were compared with published measurements on 103 pairs, whatever face was measured, and the conduction offsets on 40, many of them derived from measured gaps. They were 0.91 and 0.93 eV off (root mean square). Half of the valence offsets were within 0.38 eV, but 19 missed by over 1 eV, and the worst by 3.9 eV. Sorted afterwards, those with a face that is said to be made neutral by a partly filled plane, or with a warning of a field, did no better than predicting no change, and those with a gap of over 6 eV were about 1.2 eV off. The work and the dipole are unchecked. About a fifth of the library was added after this comparison: most of its magnets, ordered alloys and semimetals, every crystal of over 24 atoms, and those with Pr, Nd or a noble gas.", "properties": {"valence offset": {"bar": "missed, with a mean error in a change of 0.92 eV, against a bar of 0.35 and 1.76 for predicting no change", "least_change_taken_as_resolved": "0.95 eV"}, "conduction offset": {"bar": "missed, with a mean error in a change of 0.70 eV, against a bar of 0.35 and 1.42 for predicting no change", "least_change_taken_as_resolved": "0.95 eV"}}}, "warnings": ["Only those faces of La₂Si₂O₇ that have small cells were tried, so it may have one of lower energy.", "Nothing tests how far the two crystals would react in time, or whether this interface could be grown. Other faces, endings or oxygen contents can give very different values."], "caution": "Some of these results are doubtful; see the notes after them.", "substrate": {"formula": "LaAlO3", "space_group": "Pm-3m", "lattice_lengths_A": [3.775, 3.775, 3.775], "face": "(110)", "cells_in_the_ending": 1, "outer_planes_before_relaxing": "O, LaAlO at 1.3 Å, O₂ at 2.7 Å (the cut goes through a plane of O₂, and leaves it partly filled, with O)", "on_the_relaxed_bare_face": "each element's outermost atom lies at a depth of 0.0 Å for O, 0.9 Å for La and 1.1 Å for Al", "hse06_gap_eV": 4.87, "r2scan_rvv10_gap_without_spin_orbit_coupling_eV": 4.0, "spin_orbit_coupling_included": true, "bare_ionisation_energy_eV": 7.39, "bare_electron_affinity_eV": 2.53}, "film": {"formula": "La2Si2O7", "space_group": "P2_1/c", "lattice_lengths_A": [5.424, 8.746, 14.177], "face": "(011)", "cells_in_the_ending": 1, "outer_planes_before_relaxing": "La, La at 0.4 Å, O₂ at 0.9 Å, O₃ at 1.4 Å (the cut goes through a plane of La₂O, and leaves it partly filled, with La)", "on_the_relaxed_bare_face": "each element's outermost atom lies at a depth of 0.0 Å for La, 0.2 Å for O and 1.2 Å for Si", "note": "The lattice lengths are the unstrained crystal's, and the bare levels the strained film's.", "hse06_gap_eV": 6.95, "r2scan_rvv10_gap_without_spin_orbit_coupling_eV": 5.57, "spin_orbit_coupling_included": true, "bare_ionisation_energy_eV": 4.9, "bare_electron_affinity_eV": -2.04}, "fit": "1 cell of La₂Si₂O₇(011) on 4 of LaAlO₃(110), with [100] along [1-10], in 80.6 Å² and 272 atoms; the film is strained by −1.6% and −4.3% in the plane and +2.6% along its normal", "values": {"valence_offset_eV": -0.93, "conduction_offset_eV": 1.15, "work_of_separation_J_per_m2": 1.22, "shortest_distance_across_A": 1.87, "interface_dipole_eV": -3.42, "alignment": "straddling (type I), with the lower conduction edge in LaAlO₃ and the higher valence edge in LaAlO₃"}, "standard_errors": {}, "definitions": {"valence_offset_eV": "The film's valence edge less the substrate's.", "conduction_offset_eV": "The film's conduction edge less the substrate's.", "work_of_separation_J_per_m2": "The energy to part the interface into two relaxed slabs, with the film still strained.", "shortest_distance_across_A": "The shortest distance between an atom of the substrate and one of the film.", "interface_dipole_eV": "How far joining raises the film's levels against the substrate's, from where a common vacuum level puts them."}, "search": ["the learned potential PET-MAD, with D3's dispersion, relaxed 32 placings, and has a work of separation of 1.32 J/m² for this one", "LaAlO₃ ends, before relaxing and in one cell of its face, in O, LaAlO at 1.3 Å, O₂ at 2.7 Å (the cut goes through a plane of O₂, and leaves it partly filled, with O)", "La₂Si₂O₇ ends, before relaxing and in one cell of its face, in La, La at 0.4 Å, O₂ at 0.9 Å, O₃ at 1.4 Å (the cut goes through a plane of La₂O, and leaves it partly filled, with La)"], "other_endings": [], "bonding": "shortest distance across 1.87 Å (O–Al, the film's atom first); contacts within 1.17 times their covalent radii and 0.7 Å of both atoms' shortest: O–Al 1.2 per nm² at 1.87 Å, La–O 6.2 per nm² at 2.31–2.75 Å, O–La 2.5 per nm² at 2.40–2.66 Å, Si–La 1.2 per nm² at 3.19 Å", "structure": {"cell_A": [[0.0, 5.338, 0.0], [-15.099, 0.0, 0.0], [0.0, 0.0, 56.0]], "symbols": "O La Al O O O La Al O O O La Al O O O La Al O O O La Al O O O La Al O O O La Al O O O La Al O O O La Al O O O La Al O O O La Al O O O La Al O O O La Al O O O La Al O O O La Al O O O La Al O O O La Al O O O La Al O O O La Al O O O La Al O O O La Al O O O La Al O O O La Al O O O La Al O O O La Al O O O La Al O O O La Al O O O La Al O O La La O O O O O La O Si O O Si O Si Si O O O La O O O O La O O O Si Si O Si O O Si O La O O O O O La La La La O O O O O La O Si O O Si O Si Si O O O La O O O O La O O O Si Si O Si O O Si O La O O O O O La La La La O O O O O La O Si O O Si O Si Si O O O La O O O O La O O O Si Si O Si O O Si O La O O O O O La La", "substrate_atoms": 140, "positions_from_the_learned_potential_A": [[-9.44, 4.32, 7.32], [-11.32, 5.28, 8.29], [-9.44, 2.82, 8.4], [-11.32, 2.53, 8.22], [-9.44, 1.28, 9.53], [-9.44, 3.9, 9.85], [-11.33, 2.65, 11.03], [-9.44, 0.0, 11.0], [-11.32, 0.02, 11.01], [-9.44, 4.06, 12.41], [-9.44, 1.38, 12.3], [-11.32, 0.0, 13.68], [-9.44, 2.67, 13.68], [-11.32, 2.67, 13.68], [-9.44, 1.33, 15.02], [-9.44, 4.0, 15.02], [-11.32, 2.67, 16.35], [-9.44, 0.0, 16.35], [-11.32, 0.0, 16.35], [-9.44, 4.0, 17.69], [-9.44, 1.33, 17.69], [-11.32, 0.0, 19.02], [-9.44, 2.67, 19.02], [-11.32, 2.67, 19.02], [-9.43, 1.38, 20.4], [-9.4, 4.05, 20.3], [-11.37, 2.64, 21.79], [-9.48, 0.01, 21.7], [-11.32, 5.34, 21.63], [-9.33, 3.93, 22.89], [-9.41, 1.31, 23.16], [-11.33, 5.24, 25.16], [-9.42, 2.83, 24.3], [-11.23, 2.61, 24.51], [-9.22, 4.19, 25.52], [-5.66, 4.32, 7.32], [-7.55, 5.28, 8.29], [-5.66, 2.82, 8.4], [-7.55, 2.53, 8.22], [-5.66, 1.28, 9.53], [-5.66, 3.9, 9.85], [-7.55, 2.65, 11.03], [-5.66, 0.0, 11.0], [-7.55, 0.02, 11.01], [-5.66, 4.06, 12.41], [-5.66, 1.38, 12.3], [-7.55, 0.0, 13.68], [-5.66, 2.67, 13.68], [-7.55, 2.67, 13.68], [-5.66, 1.33, 15.02], [-5.66, 4.0, 15.02], [-7.55, 2.67, 16.35], [-5.66, 0.0, 16.35], [-7.55, 0.0, 16.35], [-5.66, 4.0, 17.69], [-5.66, 1.33, 17.69], [-7.55, 0.0, 19.02], [-5.66, 2.67, 19.02], [-7.55, 2.67, 19.02], [-5.67, 1.39, 20.37], [-5.65, 4.07, 20.26], [-7.61, 2.68, 21.59], [-5.67, 0.01, 21.63], [-7.55, 0.04, 21.66], [-5.65, 3.88, 22.77], [-5.69, 1.25, 23.11], [-7.58, 0.04, 24.24], [-5.64, 2.78, 24.17], [-7.49, 2.47, 24.53], [-5.7, 4.25, 25.25], [-1.89, 4.32, 7.32], [-3.77, 5.28, 8.29], [-1.89, 2.82, 8.4], [-3.77, 2.53, 8.22], [-1.89, 1.28, 9.53], [-1.89, 3.9, 9.85], [-3.78, 2.65, 11.03], [-1.89, 0.0, 11.0], [-3.77, 0.02, 11.01], [-1.89, 4.06, 12.41], [-1.89, 1.38, 12.3], [-3.77, 0.0, 13.68], [-1.89, 2.67, 13.68], [-3.77, 2.67, 13.68], [-1.89, 1.33, 15.02], [-1.89, 4.0, 15.02], [-3.77, 2.67, 16.35], [-1.89, 0.0, 16.35], [-3.77, 0.0, 16.35], [-1.89, 4.0, 17.69], [-1.89, 1.33, 17.69], [-3.77, 0.0, 19.02], [-1.89, 2.67, 19.02], [-3.77, 2.67, 19.02], [-1.85, 1.39, 20.43], [-1.92, 4.08, 20.27], [-3.78, 2.66, 21.57], [-1.87, 5.33, 21.69], [-3.79, 0.08, 21.66], [-2.04, 3.87, 22.82], [-1.87, 1.18, 23.23], [-3.83, 5.28, 24.27], [-1.95, 2.76, 24.21], [-3.82, 2.43, 24.41], [-2.05, 4.17, 25.4], [-13.21, 4.32, 7.32], [-15.1, 5.28, 8.29], [-13.21, 2.82, 8.4], [-15.1, 2.53, 8.22], [-13.21, 1.28, 9.53], [-13.21, 3.9, 9.85], [-0.0, 2.65, 11.03], [-13.21, 0.0, 11.0], [-15.1, 0.02, 11.01], [-13.21, 4.06, 12.41], [-13.21, 1.38, 12.3], [0.0, 0.0, 13.68], [-13.21, 2.67, 13.68], [0.0, 2.67, 13.68], [-13.21, 1.33, 15.02], [-13.21, 4.0, 15.02], [0.0, 2.67, 16.35], [-13.21, 0.0, 16.35], [0.0, 0.0, 16.35], [-13.21, 4.0, 17.69], [-13.21, 1.33, 17.69], [0.0, 0.0, 19.02], [-13.21, 2.67, 19.02], [0.0, 2.67, 19.02], [-13.24, 1.33, 20.4], [-13.22, 3.99, 20.39], [-15.02, 2.63, 21.73], [-13.16, 5.31, 21.78], [-15.1, 5.28, 21.77], [-13.18, 3.95, 23.08], [-13.21, 1.31, 23.14], [-15.01, 5.2, 24.43], [-13.18, 2.67, 24.49], [-0.1, 2.7, 24.32], [-13.2, 4.04, 25.77], [-5.23, 0.82, 48.68], [-10.78, 0.64, 48.52], [-3.59, 2.36, 48.45], [-3.32, 5.0, 48.15], [-11.24, 3.69, 48.24], [-12.63, 1.02, 47.65], [-6.33, 4.38, 47.93], [-1.36, 0.99, 47.33], [-9.52, 2.06, 47.14], [-3.33, 3.56, 47.39], [-6.33, 1.88, 47.01], [-9.34, 4.79, 47.06], [-10.29, 3.47, 46.95], [-14.65, 4.99, 46.59], [-6.08, 3.45, 46.62], [-13.63, 0.89, 46.39], [-1.92, 3.28, 46.7], [-14.62, 2.16, 46.28], [-4.49, 3.6, 46.24], [-8.09, 0.81, 45.64], [-10.91, 3.5, 45.41], [-6.94, 3.88, 45.34], [-1.77, 0.54, 45.19], [-12.74, 0.78, 45.03], [-0.54, 3.6, 44.71], [-4.08, 1.01, 44.13], [-9.02, 2.25, 43.97], [-6.68, 1.13, 43.71], [-10.08, 3.47, 44.01], [-2.5, 0.84, 43.79], [-9.2, 4.83, 43.74], [-13.31, 0.84, 43.53], [-14.34, 4.95, 43.2], [-1.96, 2.18, 43.06], [-5.25, 1.0, 43.04], [-14.13, 2.19, 43.12], [-7.09, 3.59, 42.99], [-2.18, 4.94, 42.8], [-10.88, 3.19, 42.63], [-12.13, 0.57, 42.49], [-5.25, 5.0, 42.11], [-5.18, 2.22, 41.95], [-9.93, 0.94, 41.8], [-12.8, 3.64, 41.57], [-0.49, 0.89, 41.37], [-3.36, 3.59, 41.14], [-8.11, 2.32, 40.99], [-8.04, 4.87, 40.82], [-1.16, 3.97, 40.44], [-2.41, 1.35, 40.3], [-11.12, 4.93, 40.14], [-6.2, 0.95, 39.95], [-14.26, 2.35, 39.82], [-8.04, 3.54, 39.89], [-11.34, 2.35, 39.87], [-14.05, 4.92, 39.74], [-15.08, 3.69, 39.4], [-4.12, 5.03, 39.25], [-10.81, 3.7, 39.14], [-3.25, 1.02, 38.97], [-6.66, 3.31, 39.12], [-4.27, 2.27, 38.88], [-9.23, 3.53, 38.8], [-12.66, 0.94, 38.3], [-0.46, 3.7, 37.85], [-11.6, 4.03, 37.78], [-6.33, 0.54, 37.68], [-2.36, 0.86, 37.61], [-5.27, 3.62, 37.16], [-8.7, 1.02, 36.67], [-13.66, 2.29, 36.58], [-11.27, 1.25, 36.34], [-14.68, 3.54, 36.49], [-7.12, 0.87, 36.33], [-13.81, 4.88, 36.21], [-2.85, 0.87, 36.07], [-3.88, 4.98, 35.73], [-6.59, 2.21, 35.59], [-9.89, 1.03, 35.57], [-3.67, 2.22, 35.65], [-11.73, 3.62, 35.51], [-6.81, 4.97, 35.32], [-0.42, 3.22, 35.16], [-1.67, 0.6, 35.02], [-9.88, 5.03, 34.64], [-9.81, 2.25, 34.48], [-14.57, 0.97, 34.33], [-2.34, 3.67, 34.1], [-5.13, 0.92, 33.9], [-8.0, 3.62, 33.67], [-12.75, 2.35, 33.52], [-12.68, 4.9, 33.34], [-5.8, 4.0, 32.97], [-7.04, 1.38, 32.83], [-0.66, 4.96, 32.67], [-10.83, 0.98, 32.48], [-3.8, 2.37, 32.35], [-12.65, 3.57, 32.44], [-0.89, 2.5, 32.12], [-3.59, 4.93, 32.28], [-4.63, 3.7, 31.94], [-8.73, 5.06, 31.73], [-0.29, 3.87, 31.49], [-7.83, 1.07, 31.46], [-11.21, 3.42, 31.8], [-8.93, 2.26, 31.5], [-13.76, 3.61, 31.27], [-2.3, 0.99, 30.83], [-5.29, 3.64, 30.48], [-0.74, 4.43, 30.04], [-11.36, 0.58, 30.13], [-6.92, 1.03, 30.12], [-9.78, 3.71, 29.82], [-13.43, 1.14, 28.53], [-3.06, 2.62, 29.4], [-0.08, 2.67, 27.53], [-4.29, 3.69, 29.22], [-11.71, 1.16, 28.67], [-3.48, 5.12, 29.19], [-7.61, 0.89, 28.6], [-8.23, 4.75, 28.62], [-11.47, 2.72, 28.44], [-14.37, 1.36, 27.16], [-8.68, 2.09, 28.5], [-1.98, 4.0, 27.7], [-11.33, 0.08, 27.55], [-4.91, 3.46, 27.79], [-6.7, 0.97, 27.26], [-0.2, 0.08, 27.06], [-13.42, 1.4, 25.86], [-7.08, 3.41, 27.04], [-13.38, 4.0, 28.23]], "relaxed_positions_A": [[-9.44, 4.32, 7.32], [-11.32, 5.28, 8.29], [-9.44, 2.82, 8.4], [-11.32, 2.53, 8.22], [-9.44, 1.28, 9.53], [-9.44, 3.9, 9.85], [-11.33, 2.65, 11.03], [-9.44, 0.0, 11.0], [-11.32, 0.02, 11.01], [-9.44, 4.06, 12.41], [-9.44, 1.38, 12.3], [-11.32, 0.0, 13.68], [-9.44, 2.67, 13.68], [-11.32, 2.67, 13.68], [-9.44, 1.33, 15.02], [-9.44, 4.0, 15.02], [-11.32, 2.67, 16.35], [-9.44, 0.0, 16.35], [-11.32, 0.0, 16.35], [-9.44, 4.0, 17.69], [-9.44, 1.33, 17.69], [-11.32, 0.0, 19.02], [-9.44, 2.67, 19.02], [-11.32, 2.67, 19.02], [-9.44, 1.39, 20.42], [-9.4, 4.06, 20.3], [-11.36, 2.63, 21.82], [-9.48, 0.0, 21.71], [-11.32, 5.32, 21.65], [-9.32, 3.92, 22.89], [-9.43, 1.3, 23.19], [-11.34, 5.24, 25.19], [-9.42, 2.84, 24.31], [-11.23, 2.64, 24.53], [-9.21, 4.2, 25.53], [-5.66, 4.32, 7.32], [-7.55, 5.28, 8.29], [-5.66, 2.82, 8.4], [-7.55, 2.53, 8.22], [-5.66, 1.28, 9.53], [-5.66, 3.9, 9.85], [-7.55, 2.65, 11.03], [-5.66, 0.0, 11.0], [-7.55, 0.02, 11.01], [-5.66, 4.06, 12.41], [-5.66, 1.38, 12.3], [-7.55, 0.0, 13.68], [-5.66, 2.67, 13.68], [-7.55, 2.67, 13.68], [-5.66, 1.33, 15.02], [-5.66, 4.0, 15.02], [-7.55, 2.67, 16.35], [-5.66, 0.0, 16.35], [-7.55, 0.0, 16.35], [-5.66, 4.0, 17.69], [-5.66, 1.33, 17.69], [-7.55, 0.0, 19.02], [-5.66, 2.67, 19.02], [-7.55, 2.67, 19.02], [-5.67, 1.39, 20.38], [-5.66, 4.08, 20.26], [-7.6, 2.67, 21.59], [-5.67, 0.01, 21.64], [-7.55, 0.05, 21.67], [-5.65, 3.89, 22.79], [-5.69, 1.26, 23.11], [-7.58, 0.05, 24.25], [-5.64, 2.79, 24.19], [-7.49, 2.47, 24.56], [-5.71, 4.25, 25.27], [-1.89, 4.32, 7.32], [-3.77, 5.28, 8.29], [-1.89, 2.82, 8.4], [-3.77, 2.53, 8.22], [-1.89, 1.28, 9.53], [-1.89, 3.9, 9.85], [-3.78, 2.65, 11.03], [-1.89, 0.0, 11.0], [-3.77, 0.02, 11.01], [-1.89, 4.06, 12.41], [-1.89, 1.38, 12.3], [-3.77, 0.0, 13.68], [-1.89, 2.67, 13.68], [-3.77, 2.67, 13.68], [-1.89, 1.33, 15.02], [-1.89, 4.0, 15.02], [-3.77, 2.67, 16.35], [-1.89, 0.0, 16.35], [-3.77, 0.0, 16.35], [-1.89, 4.0, 17.69], [-1.89, 1.33, 17.69], [-3.77, 0.0, 19.02], [-1.89, 2.67, 19.02], [-3.77, 2.67, 19.02], [-1.86, 1.4, 20.44], [-1.91, 4.08, 20.28], [-3.77, 2.65, 21.59], [-1.87, 5.33, 21.7], [-3.79, 0.07, 21.67], [-2.04, 3.87, 22.83], [-1.88, 1.19, 23.23], [-3.83, 5.29, 24.28], [-1.94, 2.77, 24.22], [-3.82, 2.44, 24.42], [-2.05, 4.18, 25.41], [-13.21, 4.32, 7.32], [-15.1, 5.28, 8.29], [-13.21, 2.82, 8.4], [-15.1, 2.53, 8.22], [-13.21, 1.28, 9.53], [-13.21, 3.9, 9.85], [-0.0, 2.65, 11.03], [-13.21, 0.0, 11.0], [-15.1, 0.02, 11.01], [-13.21, 4.06, 12.41], [-13.21, 1.38, 12.3], [0.0, 0.0, 13.68], [-13.21, 2.67, 13.68], [0.0, 2.67, 13.68], [-13.21, 1.33, 15.02], [-13.21, 4.0, 15.02], [0.0, 2.67, 16.35], [-13.21, 0.0, 16.35], [0.0, 0.0, 16.35], [-13.21, 4.0, 17.69], [-13.21, 1.33, 17.69], [0.0, 0.0, 19.02], [-13.21, 2.67, 19.02], [0.0, 2.67, 19.02], [-13.24, 1.33, 20.41], [-13.23, 3.99, 20.39], [-15.02, 2.63, 21.74], [-13.17, 5.31, 21.79], [-15.1, 5.29, 21.78], [-13.19, 3.94, 23.1], [-13.19, 1.3, 23.17], [-15.01, 5.21, 24.46], [-13.19, 2.68, 24.53], [-0.1, 2.68, 24.34], [-13.21, 4.04, 25.79], [-5.23, 0.83, 48.71], [-10.78, 0.65, 48.56], [-3.59, 2.37, 48.48], [-3.32, 5.01, 48.19], [-11.24, 3.7, 48.27], [-12.63, 1.03, 47.68], [-6.33, 4.38, 47.96], [-1.36, 1.0, 47.36], [-9.52, 2.07, 47.18], [-3.33, 3.57, 47.42], [-6.33, 1.89, 47.04], [-9.34, 4.8, 47.09], [-10.29, 3.48, 46.99], [-14.65, 5.0, 46.62], [-6.08, 3.46, 46.65], [-13.63, 0.9, 46.43], [-1.92, 3.28, 46.73], [-14.62, 2.17, 46.32], [-4.49, 3.61, 46.27], [-8.09, 0.82, 45.67], [-10.91, 3.51, 45.44], [-6.94, 3.89, 45.38], [-1.77, 0.55, 45.22], [-12.74, 0.79, 45.06], [-0.54, 3.61, 44.74], [-4.08, 1.02, 44.16], [-9.02, 2.26, 44.01], [-6.68, 1.14, 43.75], [-10.08, 3.48, 44.04], [-2.5, 0.85, 43.82], [-9.2, 4.83, 43.78], [-13.31, 0.85, 43.56], [-14.34, 4.96, 43.23], [-1.96, 2.19, 43.09], [-5.25, 1.0, 43.07], [-14.13, 2.2, 43.15], [-7.09, 3.59, 43.02], [-2.18, 4.95, 42.83], [-10.88, 3.2, 42.66], [-12.13, 0.58, 42.52], [-5.25, 5.01, 42.14], [-5.18, 2.22, 41.98], [-9.93, 0.95, 41.83], [-12.8, 3.65, 41.6], [-0.49, 0.9, 41.4], [-3.36, 3.6, 41.17], [-8.11, 2.33, 41.02], [-8.04, 4.88, 40.85], [-1.16, 3.98, 40.47], [-2.41, 1.35, 40.33], [-11.12, 4.94, 40.17], [-6.2, 0.96, 39.99], [-14.26, 2.35, 39.85], [-8.04, 3.54, 39.92], [-11.34, 2.36, 39.9], [-14.05, 4.92, 39.77], [-15.08, 3.7, 39.43], [-4.12, 5.03, 39.28], [-10.81, 3.7, 39.17], [-3.25, 1.03, 39.0], [-6.66, 3.31, 39.15], [-4.27, 2.28, 38.92], [-9.23, 3.54, 38.83], [-12.66, 0.95, 38.33], [-0.46, 3.7, 37.88], [-11.6, 4.03, 37.81], [-6.33, 0.55, 37.72], [-2.36, 0.87, 37.65], [-5.27, 3.63, 37.19], [-8.7, 1.03, 36.7], [-13.66, 2.3, 36.61], [-11.27, 1.26, 36.37], [-14.68, 3.55, 36.52], [-7.12, 0.87, 36.36], [-13.81, 4.88, 36.24], [-2.85, 0.88, 36.1], [-3.88, 4.99, 35.76], [-6.59, 2.22, 35.62], [-9.89, 1.03, 35.6], [-3.67, 2.22, 35.68], [-11.73, 3.62, 35.55], [-6.81, 4.98, 35.36], [-0.42, 3.23, 35.19], [-1.67, 0.61, 35.05], [-9.88, 5.04, 34.67], [-9.81, 2.25, 34.51], [-14.57, 0.98, 34.36], [-2.34, 3.67, 34.13], [-5.13, 0.92, 33.93], [-8.0, 3.63, 33.7], [-12.75, 2.36, 33.55], [-12.68, 4.91, 33.38], [-5.8, 4.0, 33.0], [-7.04, 1.38, 32.86], [-0.65, 4.96, 32.7], [-10.83, 0.99, 32.51], [-3.8, 2.38, 32.38], [-12.64, 3.58, 32.47], [-0.88, 2.51, 32.15], [-3.59, 4.94, 32.32], [-4.63, 3.71, 31.97], [-8.73, 5.07, 31.76], [-0.28, 3.89, 31.52], [-7.83, 1.08, 31.49], [-11.19, 3.42, 31.83], [-8.93, 2.27, 31.54], [-13.76, 3.62, 31.29], [-2.3, 1.0, 30.88], [-5.28, 3.65, 30.51], [-0.72, 4.45, 30.06], [-11.36, 0.58, 30.16], [-6.92, 1.05, 30.15], [-9.76, 3.72, 29.86], [-13.43, 1.17, 28.56], [-3.03, 2.64, 29.44], [-0.08, 2.71, 27.56], [-4.28, 3.7, 29.24], [-11.71, 1.19, 28.71], [-3.48, 5.13, 29.21], [-7.6, 0.89, 28.63], [-8.17, 4.73, 28.64], [-11.49, 2.76, 28.52], [-14.37, 1.39, 27.19], [-8.7, 2.06, 28.53], [-1.98, 4.03, 27.72], [-11.32, 0.11, 27.59], [-4.89, 3.45, 27.81], [-6.68, 1.01, 27.3], [-0.22, 0.12, 27.09], [-13.42, 1.41, 25.88], [-7.07, 3.39, 27.06], [-13.41, 4.03, 28.33]], "largest_force_eV_per_A": 0.042}, "notes_on_the_results": {"warnings": ["LaAlO₃'s bare levels, and so the dipole, are those of its partly filled plane, and may be far from a real surface's. So may the line-up, where the crystals hardly bond.", "Alone, the slab of La₂Si₂O₇ has states deep in its gap, as a face that isn't fully reconstructed does. Its bare levels, the dipole and the work may therefore be far from a real surface's, and so may the line-up where the crystals hardly bond.", "The joined cell has rearranged, moving an atom of La in La₂Si₂O₇ by 2.3 Å, and another search could end elsewhere."]}, "run_times": ["structure search with the learned potential PET-MAD and D3 (272 atoms): 1,000 s on 16 vCPUs (Intel Xeon).", "r²SCAN+rVV10 potentials and edges of a bulk crystal in our DFT code, 2 runs (5 to 44 atoms): 4 to 11 s each on 16 vCPUs (AMD EPYC).", "HSE06 band edges of a bulk crystal in our DFT code (5 atoms): 5 s on 16 vCPUs (AMD EPYC).", "HSE06 band edges of a bulk crystal in our DFT code (44 atoms): 19 s on 60 vCPUs (AMD EPYC).", "r²SCAN+rVV10 relaxation of a slab in our DFT code, 3 runs (132 to 272 atoms): 140 to 1,263 s each on 16 vCPUs (AMD EPYC).", "r²SCAN+rVV10 single point of a slab in our DFT code, 3 runs (132 to 272 atoms): 68 to 317 s each on 16 vCPUs (AMD EPYC)."]}